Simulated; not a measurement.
{"formula": "Sr3In2O5F2", "space_group": "I4/mmm", "property": "Bader charges", "method": {"name": "r²SCAN, with Bader's analysis of the density", "program": "our DFT code", "known_error": "In our tests on over 100 crystals, our DFT code's and VASP's mean charges of an element differed by 0.01 e in the median, and by about 0.3 e at most, in perchlorates, where our DFT code's match a calculation with all the electrons."}, "notes": ["A Bader charge is not an oxidation state: in a salt it's usually smaller, and in an alloy it also counts how the atoms share the space.", "Our own script averages the atoms' charges, and gives any maximum of the density on a bond between two like atoms of a non-metal or metalloid to those atoms.", "The remaining notes are on the crystal's structure and ground state.", "The gap of an oxide of Zn, Cd, In or tetravalent Sn in r²SCAN is often half the real one."], "structure": {"cell": {"a": 4.146, "c": 21.569}, "sites": [["Sr", "2a", 0, 0, 0], ["Sr", "4e", 0, 0, 0.1762], ["In", "4e", 0, 0, 0.4036], ["O", "2b", 0, 0, 0.5], ["O", "8g", 0, 0.5, 0.1089], ["F", "4e", 0, 0, 0.2893]], "relaxed_in": "r²SCAN", "starting_structure": "a guess, made by putting other elements into a known structure and scaling its cell"}, "values": {"mean_charges_e": {"Sr": 1.64, "In": 1.96, "O": -1.42, "F": -0.87}, "mean_basin_volumes_Å3": {"Sr": 18.1, "In": 11.1, "O": 14.8, "F": 17.6}}, "ground_state": {"method": "r²SCAN", "program": "our DFT code", "energy_above_hull_meV_per_atom": 108, "magnetic_order": "none"}, "run_times": {"this_property": ["Our DFT code, r²SCAN single point with Bader charges (12 atoms, 243 k-points): 13 s on 4 vCPUs (AMD EPYC)."]}}